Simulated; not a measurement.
{"material": "P4₁2₁2 TeO₂(100) on R-3c AlF₃(01-12)", "family": "junctions of semiconductors and insulators", "design": {"substrate": "AlF3", "film": "TeO2", "fit": 1}, "method": "One abrupt interface between two stoichiometric slabs in vacuum, at 0 K, with the film strained to the substrate. Indices are on the axes of each space group's standard setting. Each crystal was relaxed beforehand in r²SCAN+rVV10 in VASP. The learned potential PET-MAD ranked its faces and endings, and with D3 chose the arrangement, and but for magnetic metals and some other magnets set the film's thinning and inner displacements and each slab's far face, which DFT holds as they are. r²SCAN+rVV10 in our DFT code (PAW, 480 eV, dipole correction) relaxed up to 6 Å on each side of the interface, and the same atoms of each slab alone, for up to three pairs of endings. The values are those of the pair with the highest work of separation less the cost of its two cuts, which is the potential's less what the bare slabs gain in DFT. Band edges are those of the unstrained bulk crystals in HSE06, plus any spin–orbit shift from r²SCAN in VASP, lined up by the atoms' potentials in each slab's middle, and followed to the interface along any field there.", "check_against_measurements": {"summary": "The valence offsets were compared with published measurements on 103 pairs, whatever face was measured, and the conduction offsets on 40, many of them derived from measured gaps. They were 0.91 and 0.93 eV off (root mean square). Half of the valence offsets were within 0.38 eV, but 19 missed by over 1 eV, and the worst by 3.9 eV. Sorted afterwards, those with a face that is said to be made neutral by a partly filled plane, or with a warning of a field, did no better than predicting no change, and those with a gap of over 6 eV were about 1.2 eV off. The work and the dipole are unchecked. About a fifth of the library was added after this comparison: most of its magnets, ordered alloys and semimetals, every crystal of over 24 atoms, and those with Pr, Nd or a noble gas.", "properties": {"valence offset": {"bar": "missed, with a mean error in a change of 0.92 eV, against a bar of 0.35 and 1.76 for predicting no change", "least_change_taken_as_resolved": "0.95 eV"}, "conduction offset": {"bar": "missed, with a mean error in a change of 0.70 eV, against a bar of 0.35 and 1.42 for predicting no change", "least_change_taken_as_resolved": "0.95 eV"}}}, "known_limit": "Our DFT code often warns that a k-mesh, which is shifted off Γ, lacks the crystal's symmetry. For 107 bulk crystals with that warning, the HSE06 gaps were within 0.1 eV of VASP's. Its effect on the slabs is untested.", "warnings": ["Nothing tests how far the two crystals would react in time, or whether this interface could be grown. Other faces, endings or oxygen contents can give very different values."], "caution": "Some of these results are doubtful; see the notes after them.", "substrate": {"formula": "AlF3", "space_group": "R-3c", "lattice_lengths_A": [4.795, 4.795, 12.48], "face": "(01-12)", "cells_in_the_ending": 1, "outer_planes_before_relaxing": "F, F₂ at 1.4 Å, Al₂ at 1.7 Å, F₂ at 2.1 Å (the cut goes through a plane of F₂, and leaves it partly filled, with F)", "on_the_relaxed_bare_face": "each element's outermost atom lies at a depth of 0.0 Å for F and 1.6 Å for Al", "hse06_gap_eV": 10.75, "r2scan_rvv10_gap_without_spin_orbit_coupling_eV": 9.22, "spin_orbit_coupling_included": false, "bare_ionisation_energy_eV": 13.56, "bare_electron_affinity_eV": 2.82}, "film": {"formula": "TeO2", "space_group": "P4_12_12", "lattice_lengths_A": [4.776, 4.776, 7.6], "face": "(100)", "cells_in_the_ending": 1, "outer_planes_before_relaxing": "Te, O at 0.5 Å, O₂ at 1.1 Å, O at 1.6 Å (the cut goes through a plane of Te₂, and leaves it partly filled, with Te)", "on_the_relaxed_bare_face": "each element's outermost atom lies at a depth of 0.0 Å for Te and 0.2 Å for O", "note": "The lattice lengths are the unstrained crystal's, and the bare levels the strained film's.", "hse06_gap_eV": 4.13, "r2scan_rvv10_gap_without_spin_orbit_coupling_eV": 3.46, "spin_orbit_coupling_included": true, "bare_ionisation_energy_eV": 6.51, "bare_electron_affinity_eV": 2.38}, "fit": "2 cells of TeO₂(100) on 3 of AlF₃(01-12), with [010] along [2-1-10], in 71.9 Å² and 240 atoms; the film is strained by +0.4% and −1.4% in the plane and +0.9% along its normal", "values": {"valence_offset_eV": 5.23, "conduction_offset_eV": -1.39, "work_of_separation_J_per_m2": 0.41, "shortest_distance_across_A": 1.84, "interface_dipole_eV": -1.83, "alignment": "straddling (type I), with the lower conduction edge in TeO₂ and the higher valence edge in TeO₂"}, "standard_errors": {}, "definitions": {"valence_offset_eV": "The film's valence edge less the substrate's.", "conduction_offset_eV": "The film's conduction edge less the substrate's.", "work_of_separation_J_per_m2": "The energy to part the interface into two relaxed slabs, with the film still strained.", "shortest_distance_across_A": "The shortest distance between an atom of the substrate and one of the film.", "interface_dipole_eV": "How far joining raises the film's levels against the substrate's, from where a common vacuum level puts them."}, "search": ["the learned potential PET-MAD, with D3's dispersion, relaxed 32 placings, and has a work of separation of 0.33 J/m² for this one", "AlF₃ ends, before relaxing and in one cell of its face, in F, F₂ at 1.4 Å, Al₂ at 1.7 Å, F₂ at 2.1 Å (the cut goes through a plane of F₂, and leaves it partly filled, with F)", "TeO₂ ends, before relaxing and in one cell of its face, in Te, O at 0.5 Å, O₂ at 1.1 Å, O at 1.6 Å (the cut goes through a plane of Te₂, and leaves it partly filled, with Te)", "TeO₂ is chiral, and the search may have laid it in either hand"], "other_endings": [], "bonding": "shortest distance across 1.84 Å (O–Al, the film's atom first); contacts within 1.17 times their covalent radii and 0.7 Å of both atoms' shortest: O–Al 1.4 per nm² at 1.84 Å", "structure": {"cell_A": [[4.795, 0.0, 0.0], [0.0, 14.991, 0.0], [0.0, 0.0, 56.0]], "symbols": "F F F Al Al F F F F F F Al Al F F F F F F Al Al F F F F F F Al Al F F F F F F Al Al F F F F F F Al Al F F F F F F Al Al F F F F F F Al Al F F F F F F Al Al F F F F F F Al Al F F F F F F Al Al F F F F F F Al Al F F F F F F Al Al F F F F F F Al Al F F F F F F Al Al F F F F F F Al Al F F F F F F Al Al F F F F F F Al Al F F F Te O O O O Te Te O O O O Te Te O O O O Te Te O O O O Te Te O O O O Te Te O O O O Te Te O O O O Te Te O O O O Te Te O O O O Te Te O O O O Te Te O O O O Te Te O O O O Te Te O O O O Te Te O O O O Te Te O O O O Te Te O O O O Te", "substrate_atoms": 144, "positions_from_the_learned_potential_A": [[4.31, 1.12, 7.19], [1.52, 2.05, 8.57], [1.11, 4.5, 8.52], [0.03, 0.99, 8.78], [2.39, 3.46, 9.12], [3.43, 4.88, 9.24], [3.85, 2.48, 9.29], [1.85, 3.39, 10.77], [0.47, 0.88, 10.63], [3.83, 4.3, 12.07], [3.35, 1.81, 12.07], [2.4, 3.29, 12.47], [0.01, 0.79, 12.39], [0.96, 2.27, 12.79], [1.44, 4.77, 12.79], [4.31, 0.69, 14.17], [2.88, 3.19, 14.17], [1.44, 1.61, 15.54], [0.96, 4.11, 15.54], [4.8, 0.59, 15.89], [2.4, 3.09, 15.89], [3.35, 4.57, 16.24], [3.84, 2.07, 16.24], [1.91, 2.99, 17.62], [0.48, 0.49, 17.62], [3.84, 3.91, 19.0], [3.35, 1.41, 19.0], [2.4, 2.89, 19.35], [4.8, 0.4, 19.35], [0.96, 1.88, 19.7], [1.44, 4.38, 19.7], [4.31, 0.3, 21.08], [2.88, 2.8, 21.08], [1.47, 1.21, 22.46], [0.97, 3.69, 22.47], [0.02, 0.19, 22.75], [2.42, 2.69, 22.83], [3.38, 4.17, 23.2], [3.86, 1.67, 23.19], [1.95, 2.61, 24.63], [0.58, 0.11, 24.46], [3.79, 3.57, 26.08], [3.32, 0.97, 25.97], [2.35, 2.48, 26.43], [4.79, 0.02, 26.08], [0.84, 1.44, 26.66], [1.32, 3.98, 26.74], [2.76, 2.3, 28.05], [4.31, 6.12, 7.19], [1.52, 7.04, 8.57], [1.11, 9.5, 8.52], [0.03, 5.98, 8.78], [2.39, 8.46, 9.12], [3.43, 9.88, 9.24], [3.85, 7.48, 9.29], [1.85, 8.39, 10.77], [0.47, 5.88, 10.63], [3.83, 9.3, 12.07], [3.35, 6.81, 12.07], [2.4, 8.29, 12.47], [0.01, 5.79, 12.39], [0.96, 7.27, 12.79], [1.44, 9.77, 12.79], [4.31, 5.69, 14.17], [2.88, 8.19, 14.17], [1.44, 6.61, 15.54], [0.96, 9.11, 15.54], [4.8, 5.59, 15.89], [2.4, 8.09, 15.89], [3.35, 9.57, 16.24], [3.84, 7.07, 16.24], [1.91, 7.99, 17.62], [0.48, 5.49, 17.62], [3.84, 8.91, 19.0], [3.35, 6.41, 19.0], [2.4, 7.89, 19.35], [4.8, 5.39, 19.35], [0.96, 6.87, 19.7], [1.44, 9.37, 19.7], [4.31, 5.29, 21.08], [2.88, 7.79, 21.08], [1.47, 6.21, 22.47], [0.97, 8.69, 22.48], [0.02, 5.18, 22.76], [2.42, 7.68, 22.82], [3.39, 9.16, 23.2], [3.86, 6.66, 23.19], [1.95, 7.6, 24.62], [0.58, 5.08, 24.48], [3.82, 8.59, 26.04], [3.37, 5.97, 25.91], [2.4, 7.46, 26.37], [0.04, 4.99, 26.1], [0.91, 6.42, 26.69], [1.35, 8.94, 26.76], [2.97, 7.28, 27.97], [4.31, 11.12, 7.19], [1.52, 12.04, 8.57], [1.11, 14.5, 8.52], [0.03, 10.98, 8.78], [2.39, 13.46, 9.12], [3.43, 14.87, 9.24], [3.85, 12.48, 9.29], [1.85, 13.38, 10.77], [0.47, 10.88, 10.63], [3.83, 14.3, 12.07], [3.35, 11.8, 12.07], [2.4, 13.28, 12.47], [0.01, 10.79, 12.39], [0.96, 12.27, 12.79], [1.44, 14.76, 12.79], [4.31, 10.69, 14.17], [2.88, 13.18, 14.17], [1.44, 11.6, 15.54], [0.96, 14.1, 15.54], [4.8, 10.59, 15.89], [2.4, 13.09, 15.89], [3.35, 14.57, 16.24], [3.84, 12.07, 16.24], [1.91, 12.99, 17.62], [0.48, 10.49, 17.62], [3.84, 13.9, 19.0], [3.35, 11.41, 19.0], [2.4, 12.89, 19.35], [4.8, 10.39, 19.35], [0.96, 11.87, 19.7], [1.44, 14.37, 19.7], [4.31, 10.29, 21.08], [2.88, 12.79, 21.08], [1.47, 11.19, 22.47], [0.97, 13.68, 22.48], [0.02, 10.19, 22.76], [2.42, 12.68, 22.83], [3.38, 14.16, 23.19], [3.86, 11.66, 23.2], [1.94, 12.55, 24.64], [0.57, 10.09, 24.5], [3.79, 13.58, 25.94], [3.4, 10.99, 26.09], [2.38, 12.52, 26.44], [0.06, 10.01, 26.14], [0.95, 11.4, 26.75], [1.28, 13.98, 26.69], [2.87, 12.6, 28.05], [1.48, 11.35, 48.81], [4.76, 4.95, 48.64], [3.24, 7.21, 47.82], [0.87, 9.75, 48.07], [2.45, 4.4, 47.25], [3.84, 5.8, 46.84], [4.06, 9.28, 46.61], [0.39, 7.88, 45.99], [2.36, 6.1, 45.37], [4.73, 10.71, 45.52], [2.79, 8.93, 44.97], [1.7, 7.52, 44.33], [1.45, 11.26, 44.19], [0.33, 5.19, 43.62], [3.3, 7.12, 43.02], [0.9, 9.84, 43.04], [2.77, 4.23, 42.5], [3.88, 5.67, 41.94], [4.1, 9.42, 41.71], [0.39, 7.97, 41.14], [2.28, 6.1, 40.61], [4.67, 10.87, 40.63], [2.78, 9.0, 40.09], [1.7, 7.54, 39.53], [1.47, 11.29, 39.3], [0.38, 5.24, 38.74], [3.3, 7.12, 38.2], [0.9, 9.84, 38.22], [2.77, 4.23, 37.68], [3.88, 5.67, 37.12], [4.1, 9.42, 36.89], [0.39, 7.97, 36.32], [2.28, 6.1, 35.79], [4.67, 10.87, 35.81], [2.84, 8.93, 35.24], [1.72, 7.52, 34.64], [1.51, 11.3, 34.53], [0.33, 5.19, 33.85], [3.22, 6.99, 33.34], [0.87, 9.87, 33.48], [2.71, 4.17, 32.79], [3.84, 5.55, 32.2], [4.07, 9.6, 32.09], [0.58, 8.17, 31.63], [2.27, 6.15, 30.78], [4.66, 11.05, 31.13], [3.04, 8.93, 30.33], [1.62, 7.74, 30.06], [1.48, 3.86, 48.81], [4.76, 12.44, 48.64], [3.24, 14.71, 47.82], [0.87, 2.25, 48.07], [2.45, 11.89, 47.25], [3.84, 13.29, 46.84], [4.06, 1.78, 46.61], [0.39, 0.38, 45.99], [2.36, 13.59, 45.37], [4.73, 3.22, 45.52], [2.79, 1.44, 44.97], [1.7, 0.03, 44.33], [1.45, 3.77, 44.19], [0.33, 12.69, 43.62], [3.3, 14.62, 43.02], [0.9, 2.35, 43.04], [2.77, 11.73, 42.5], [3.88, 13.17, 41.94], [4.1, 1.92, 41.71], [0.39, 0.48, 41.14], [2.28, 13.6, 40.61], [4.67, 3.37, 40.63], [2.78, 1.5, 40.09], [1.7, 0.05, 39.53], [1.47, 3.8, 39.3], [0.38, 12.74, 38.74], [3.3, 14.62, 38.2], [0.9, 2.35, 38.22], [2.77, 11.73, 37.68], [3.88, 13.17, 37.12], [4.1, 1.92, 36.89], [0.39, 0.48, 36.32], [2.28, 13.6, 35.79], [4.67, 3.37, 35.81], [2.82, 1.48, 35.25], [1.78, 0.02, 34.61], [1.5, 3.8, 34.44], [0.39, 12.7, 33.91], [3.33, 14.51, 33.4], [0.82, 2.36, 33.41], [2.79, 11.69, 32.91], [3.92, 13.06, 32.22], [4.63, 1.95, 31.66], [1.62, 1.35, 31.06], [2.22, 13.55, 31.02], [4.69, 3.61, 30.9], [4.03, 0.48, 29.95], [2.22, 14.98, 29.8]], "relaxed_positions_A": [[4.31, 1.12, 7.19], [1.52, 2.05, 8.57], [1.11, 4.5, 8.52], [0.03, 0.99, 8.78], [2.39, 3.46, 9.12], [3.43, 4.88, 9.24], [3.85, 2.48, 9.29], [1.85, 3.39, 10.77], [0.47, 0.88, 10.63], [3.83, 4.3, 12.07], [3.35, 1.81, 12.07], [2.4, 3.29, 12.47], [0.01, 0.79, 12.39], [0.96, 2.27, 12.79], [1.44, 4.77, 12.79], [4.31, 0.69, 14.17], [2.88, 3.19, 14.17], [1.44, 1.61, 15.54], [0.96, 4.11, 15.54], [4.8, 0.59, 15.89], [2.4, 3.09, 15.89], [3.35, 4.57, 16.24], [3.84, 2.07, 16.24], [1.91, 2.99, 17.62], [0.48, 0.49, 17.62], [3.84, 3.91, 19.0], [3.35, 1.41, 19.0], [2.4, 2.89, 19.35], [4.8, 0.4, 19.35], [0.96, 1.88, 19.7], [1.44, 4.38, 19.7], [4.31, 0.3, 21.08], [2.88, 2.8, 21.08], [1.44, 1.2, 22.51], [0.97, 3.7, 22.42], [-0.01, 0.19, 22.86], [2.39, 2.68, 22.84], [3.37, 4.18, 23.17], [3.83, 1.68, 23.17], [1.93, 2.67, 24.59], [0.39, 0.09, 24.59], [3.77, 3.6, 26.08], [3.24, 1.01, 25.89], [2.32, 2.47, 26.4], [4.65, 0.02, 26.43], [0.82, 1.51, 26.59], [1.33, 4.01, 26.7], [2.72, 2.32, 28.03], [4.31, 6.12, 7.19], [1.52, 7.04, 8.57], [1.11, 9.5, 8.52], [0.03, 5.98, 8.78], [2.39, 8.46, 9.12], [3.43, 9.88, 9.24], [3.85, 7.48, 9.29], [1.85, 8.39, 10.77], [0.47, 5.88, 10.63], [3.83, 9.3, 12.07], [3.35, 6.81, 12.07], [2.4, 8.29, 12.47], [0.01, 5.79, 12.39], [0.96, 7.27, 12.79], [1.44, 9.77, 12.79], [4.31, 5.69, 14.17], [2.88, 8.19, 14.17], [1.44, 6.61, 15.54], [0.96, 9.11, 15.54], [4.8, 5.59, 15.89], [2.4, 8.09, 15.89], [3.35, 9.57, 16.24], [3.84, 7.07, 16.24], [1.91, 7.99, 17.62], [0.48, 5.49, 17.62], [3.84, 8.91, 19.0], [3.35, 6.41, 19.0], [2.4, 7.89, 19.35], [4.8, 5.39, 19.35], [0.96, 6.87, 19.7], [1.44, 9.37, 19.7], [4.31, 5.29, 21.08], [2.88, 7.79, 21.08], [1.46, 6.2, 22.43], [0.97, 8.7, 22.44], [0.01, 5.17, 22.76], [2.41, 7.68, 22.8], [3.38, 9.16, 23.16], [3.86, 6.67, 23.15], [1.89, 7.59, 24.55], [0.59, 5.07, 24.45], [3.82, 8.57, 25.89], [3.39, 5.97, 25.75], [2.42, 7.44, 26.27], [0.03, 4.98, 26.08], [0.93, 6.42, 26.63], [1.35, 8.89, 26.7], [3.17, 7.2, 27.79], [4.31, 11.12, 7.19], [1.52, 12.04, 8.57], [1.11, 14.5, 8.52], [0.03, 10.98, 8.78], [2.39, 13.46, 9.12], [3.43, 14.87, 9.24], [3.85, 12.48, 9.29], [1.85, 13.38, 10.77], [0.47, 10.88, 10.63], [3.83, 14.3, 12.07], [3.35, 11.8, 12.07], [2.4, 13.28, 12.47], [0.01, 10.79, 12.39], [0.96, 12.27, 12.79], [1.44, 14.76, 12.79], [4.31, 10.69, 14.17], [2.88, 13.18, 14.17], [1.44, 11.6, 15.54], [0.96, 14.1, 15.54], [4.8, 10.59, 15.89], [2.4, 13.09, 15.89], [3.35, 14.57, 16.24], [3.84, 12.07, 16.24], [1.91, 12.99, 17.62], [0.48, 10.49, 17.62], [3.84, 13.9, 19.0], [3.35, 11.41, 19.0], [2.4, 12.89, 19.35], [4.8, 10.39, 19.35], [0.96, 11.87, 19.7], [1.44, 14.37, 19.7], [4.31, 10.29, 21.08], [2.88, 12.79, 21.08], [1.46, 11.2, 22.43], [0.94, 13.68, 22.51], [0.01, 10.19, 22.76], [2.39, 12.69, 22.84], [3.32, 14.17, 23.17], [3.85, 11.65, 23.17], [1.94, 12.49, 24.59], [0.57, 10.08, 24.48], [3.76, 13.52, 25.94], [3.39, 10.96, 26.1], [2.36, 12.5, 26.39], [0.06, 9.99, 26.12], [0.94, 11.36, 26.7], [1.32, 13.96, 26.6], [2.77, 12.51, 28.05], [2.22, 11.42, 48.44], [5.5, 5.02, 48.27], [3.98, 7.28, 47.46], [1.62, 9.82, 47.71], [3.19, 4.47, 46.88], [4.58, 5.87, 46.47], [4.8, 9.35, 46.25], [1.13, 7.95, 45.63], [3.1, 6.17, 45.01], [5.48, 10.78, 45.16], [3.53, 9.01, 44.61], [2.44, 7.59, 43.96], [2.19, 11.33, 43.82], [1.07, 5.26, 43.26], [4.04, 7.2, 42.66], [1.64, 9.92, 42.67], [3.51, 4.3, 42.14], [4.62, 5.74, 41.58], [4.84, 9.49, 41.34], [1.14, 8.04, 40.78], [3.02, 6.17, 40.25], [5.41, 10.94, 40.27], [3.53, 9.07, 39.73], [2.44, 7.62, 39.16], [2.22, 11.36, 38.94], [1.12, 5.31, 38.38], [4.04, 7.2, 37.84], [1.64, 9.92, 37.86], [3.51, 4.3, 37.32], [4.62, 5.74, 36.76], [4.84, 9.49, 36.53], [1.14, 8.04, 35.96], [3.02, 6.17, 35.43], [5.41, 10.94, 35.45], [3.56, 9.01, 34.9], [2.42, 7.6, 34.33], [2.26, 11.4, 34.25], [1.06, 5.27, 33.46], [3.94, 7.09, 33.01], [1.63, 10.01, 33.16], [3.45, 4.24, 32.42], [4.49, 5.7, 31.85], [4.77, 9.74, 31.9], [1.22, 8.23, 31.5], [2.9, 6.28, 30.54], [5.41, 11.09, 30.84], [3.71, 9.01, 30.13], [2.22, 7.91, 29.91], [2.22, 3.93, 48.44], [5.5, 12.51, 48.27], [3.98, 14.78, 47.46], [1.62, 2.33, 47.71], [3.19, 11.96, 46.88], [4.58, 13.36, 46.47], [4.8, 1.85, 46.25], [1.13, 0.45, 45.63], [3.1, 13.67, 45.01], [5.48, 3.29, 45.16], [3.53, 1.51, 44.61], [2.44, 0.1, 43.96], [2.19, 3.84, 43.82], [1.07, 12.76, 43.26], [4.04, 14.69, 42.66], [1.64, 2.42, 42.67], [3.51, 11.8, 42.14], [4.62, 13.24, 41.58], [4.84, 1.99, 41.34], [1.14, 0.55, 40.78], [3.02, 13.67, 40.25], [5.41, 3.44, 40.27], [3.53, 1.57, 39.73], [2.44, 0.12, 39.16], [2.22, 3.87, 38.94], [1.12, 12.81, 38.38], [4.04, 14.69, 37.84], [1.64, 2.42, 37.86], [3.51, 11.8, 37.32], [4.62, 13.24, 36.76], [4.84, 1.99, 36.53], [1.14, 0.55, 35.96], [3.02, 13.67, 35.43], [5.41, 3.44, 35.45], [3.53, 1.57, 34.88], [2.51, 0.1, 34.28], [2.19, 3.89, 34.05], [1.14, 12.79, 33.62], [4.08, 14.62, 33.03], [1.52, 2.43, 32.94], [3.55, 11.86, 32.6], [4.73, 13.17, 31.95], [5.69, 2.12, 31.12], [2.59, 1.31, 30.5], [3.22, 13.64, 30.54], [5.73, 3.78, 30.44], [4.27, -0.0, 28.24], [2.67, 14.77, 29.2]], "largest_force_eV_per_A": 0.153}, "notes_on_the_results": {"warnings": ["AlF₃'s bare levels, and so the dipole, are those of its partly filled plane, and may be far from a real surface's. So may the line-up, where the crystals hardly bond.", "TeO₂'s bare levels, and so the dipole, are those of its partly filled plane, and may be far from a real surface's. So may the line-up, where the crystals hardly bond.", "The joined cell has rearranged, moving an atom of O in TeO₂ by 2.5 Å, and another search could end elsewhere.", "The crystals have begun to react or mix, and the values include that. These atoms have lost at least half of their shortest bonds to their own crystal, and are bonded to the other: 1 O of TeO₂ (from Te to Al)."]}, "run_times": ["structure search with the learned potential PET-MAD and D3 (240 atoms): 1,396 s on 16 vCPUs (AMD EPYC).", "r²SCAN+rVV10 potentials and edges of a bulk crystal in our DFT code, 2 runs (8 to 12 atoms): 5 to 9 s each on 16 vCPUs (AMD EPYC).", "HSE06 band edges of a bulk crystal in our DFT code, 2 runs (8 to 12 atoms): 10 s each on 16 vCPUs (AMD EPYC, Intel Xeon).", "r²SCAN+rVV10 relaxation of a slab in our DFT code, 5 runs (96 to 240 atoms): 153 to 2,966 s each on 16 vCPUs (AMD EPYC).", "r²SCAN+rVV10 single point of a slab in our DFT code, 3 runs (96 to 240 atoms): 67 to 380 s each on 16 vCPUs (AMD EPYC)."]}